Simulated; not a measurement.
{"reaction": "MoOCl4 + HN(CH3)2 → MoO(N(CH3)2)Cl3 + HCl", "what": "Protolysis in the gas: the N(CH3)2 of HN(CH3)2 takes the place of Cl on Mo, and that leaves with its H.", "about": "One reaction of two uncharged molecules in the gas. The first is a precursor for atomic layer or chemical vapour deposition, a fragment of one or the product of its earlier exchanges, and the other a co-reactant, etchant, by-product or radical that it may meet. Such reactions run where doses overlap, and are only analogues of those on a surface. The reaction was listed by rule, so the same pair may react faster in another way, and its molecules may never have been made. Each is taken as a monomer, though some, such as BH3 and many of Al's, dimerise. Formulas show which atoms are joined, and no multiple bonds.", "method": {"program": "PySCF 2.15.1, in Gaussian basis sets with density fitting. Elements beyond Kr have scalar-relativistic core potentials, and lighter ones no relativity.", "search": "The learned potential OrbMol-v2 searched each molecule's shapes, conformers and spins. It sought the path from random guesses with the bonds half made, and by drawing the free molecules together, and followed each saddle down on both sides. Isomers of one complex are taken to interconvert freely.", "structures": "The lowest few forms of each molecule and the lowest path's saddles were relaxed in ωB97X-D3(BJ), in def2-TZVP with def2-SVP on C and H. So were that path's intermediates, and the reactants' complex and the deepest one where the potential binds them by over 34 kJ/mol, in one whole spin. That functional also gave the harmonic vibrations (by finite differences), the dipoles, the Mayer bond orders and the Hirshfeld charges, whose free atoms are spherical, spin-restricted Hartree–Fock ones.", "energies": "Single points on those structures in def2-TZVPD, with no counterpoise correction. ωB97M-V is the main method, and each molecule has the spin that is lowest in it. Open shells are unrestricted, and so is a singlet saddle, pair's complex or molecule with a partly filled d shell, where ωB97X-D3(BJ) finds that lower. Those states were tested for stability only in that functional, from which the others start. The d⁰ molecules of Cr, Ru and Os were tested too, unless a doubt says otherwise, but are taken as open shells only where all four functionals prefer that by 8 kJ/mol or more, since exact exchange favours it. Other singlet molecules are restricted and untested. r²SCAN has no exact exchange, and usually puts barriers too low. Spin–orbit coupling is left out, but for the levels of free O, OH and halogen atoms, which are from separate first-order PBE0 runs in our DFT code.", "CCSD(T)": "On restricted Hartree–Fock orbitals with a frozen core, in def2-TZVPP, plus MP2's change on going to def2-QZVPP. It isn't extrapolated to a complete basis. Transition metals' outer s and p shells, and the d shells of Ga to Br and In to I, are correlated in these valence bases with no counterpoise correction, which overbinds their saddles and complexes (by up to 26 kJ/mol, or 39%, in a few tests in MP2).", "thermal_terms": "Ideal gases at 1 bar, of rigid rotors with unscaled harmonic vibrations, each in one conformer. The entropy of modes under about 100 cm⁻¹ is damped by Grimme's formula. All the methods share these terms.", "rates": "Transition-state theory from the free reactants over each saddle, with Eckart's tunnelling. That is in series with their meeting, as hard spheres 5 Å across, and with the products' parting, by detailed balance with such a meeting (or for a single product, with its falling apart at kT/h). They're forward rates, in the limit of high pressure, with any complex in a steady state. An error of 10 kJ/mol changes one eightfold at 300 °C. The shared entropies' error can be tenfold too, and isn't in the spread."}, "known_errors": ["Against measurements on small molecules, ωB97M-V missed three of our five marks. Its reaction enthalpies are off by 7 kJ/mol on average (8%) in 27 cases with no transition metal, which passed, and by 20 (24%) in 14 with one, which missed. Its 16 rates of abstraction are off threefold on average, which passed. Its 12 other rates are off twentyfold, and their changes between like cases by 106%, which missed. The worst are its only two of transition metals: Ti(NMe2)4 with NH3 is ten million times too slow, for no known reason, and Fe(CO)4 with H2, which changes spin, 20,000 times too fast. Its 20 activation energies are off by 7 kJ/mol (42%), which missed. In that order CCSD(T), which lacks that Ti case, is off by 6%, 16%, elevenfold, eightfold and 21%. Four more cases have no calculated rate. Nearly all the rates are of silanes and germanes, and none is of Mo, W, Ru, Rh or Ir, nor of an exchange between centres, a silylation, an addition to an oxo or a transfer of O.", "In 47 random cases with a rate, most of them small, a separate search from other random starts gave one over ten times higher in 1 (2%), by 300,000 times, and over ten times lower in 2.", "DFT refines only the potential's lowest saddle for a stage, unless that fails. "], "molecules": {"MoOCl4": {"spin": "singlet", "reacting_bonds": ["Mo–Cl 2.27 Å, order 1.09"], "charges_e": ["Mo +0.82"], "dipole_D": 0.01, "symmetry_number": 4}, "HN(CH3)2": {"spin": "singlet", "reacting_bonds": ["H–N 1.01 Å, order 0.98"], "dipole_D": 1.07, "symmetry_number": 1}, "MoO(N(CH3)2)Cl3": {"spin": "singlet", "reacting_bonds": ["Mo–N 1.86 Å, order 1.27"], "charges_e": ["Mo +0.80"], "dipole_D": 6.67, "symmetry_number": 1}, "HCl": {"spin": "singlet", "reacting_bonds": ["H–Cl 1.28 Å, order 0.99"], "dipole_D": 1.26, "symmetry_number": 1}}, "reaction_enthalpy_at_298_K_kJ_mol": {"ωB97M-V": -49.3, "PW6B95-D3(BJ)": -39.0, "PBE0-D3(BJ)": -41.9, "r²SCAN-D4": -36.6, "CCSD(T)": -63.3, "range": "26.7 kJ/mol, 58% of their mean size", "signs": "agree"}, "of_which_zero_point_kJ_mol": -12.4, "reaction_entropy_at_298_K_J_mol_K": -9.5, "ωB97M-V_reaction_free_energy_at_1_bar_kJ_mol": {"100 °C": -45.2, "200 °C": -43.7, "300 °C": -42.3, "400 °C": -40.9}, "paths": [{"whole_spin": "singlet", "tries": 128, "path": "The lowest found. A lower one may exist.", "stages": [{"saddle_between": "the reactants' complex and the products' complex, by descents on the potential, whose saddle is like this one", "imaginary_mode_cm-1": "912i", "enthalpy_over_the_free_reactants_at_298_K_kJ_mol": {"ωB97M-V": 23.4, "PW6B95-D3(BJ)": 24.2, "PBE0-D3(BJ)": 16.5, "r²SCAN-D4": 11.8, "CCSD(T)": 16.1, "range": "12.4 kJ/mol, 67% of their mean size", "signs": "agree"}, "of_which_zero_point_kJ_mol": -9.1, "entropy_at_298_K_J_mol_K": -171.9, "parting": ["Mo–Cl 2.90 Å, order 0.41", "H–N 1.43 Å, order 0.23"], "forming": ["Mo–N 2.05 Å, order 0.80", "H–Cl 1.46 Å, order 0.66"], "charge_on_the_first_reactants_atoms_e": -0.11, "structure_Å": "Mo 0.00 0.00 0.00; Cl -0.96 0.81 1.89; Cl -0.86 1.71 -1.25; Cl 1.98 2.09 0.32; Cl 1.29 -1.29 1.40; O -1.01 -1.16 -0.54; C 1.17 -0.46 -2.67; H 0.98 -1.54 -2.77; H 0.26 0.10 -2.94; H 1.98 -0.17 -3.36; N 1.58 -0.14 -1.29; H 1.88 1.17 -0.81; C 2.90 -0.73 -1.00; H 3.59 -0.48 -1.83; H 2.82 -1.83 -0.92; H 3.30 -0.33 -0.07"}], "lowest_complexes_found": [{"what": "the reactants' complex", "enthalpy_over_the_free_reactants_at_298_K_kJ_mol": {"ωB97M-V": -97.9, "PW6B95-D3(BJ)": -94.2, "PBE0-D3(BJ)": -91.3, "r²SCAN-D4": -88.9, "range": "9.0 kJ/mol, 10% of their mean size", "signs": "agree"}, "entropy_at_298_K_J_mol_K": -175.9, "parting": ["Mo–Cl 2.31 Å, order 1.04", "H–N 1.02 Å, order 0.94"], "forming": ["Mo–N 2.48 Å, order 0.32", "H–Cl 2.71 Å, order 0.00"], "charge_on_the_first_reactants_atoms_e": -0.12}]}], "rates": {"°C": [100, 200, 300, 400], "log10_rate_constant_cm3_per_molecule_and_s": {"ωB97M-V": [-18.5, -17.7, -17.1, -16.7], "PW6B95-D3(BJ)": [-18.6, -17.8, -17.2, -16.7], "PBE0-D3(BJ)": [-17.5, -16.9, -16.5, -16.1], "r²SCAN-D4": [-16.8, -16.4, -16.0, -15.8], "CCSD(T)": [-17.4, -16.9, -16.4, -16.1], "range": [1.8, 1.4, 1.2, 0.9]}, "ωB97M-V_log10_chance_per_collision": [-9.0, -8.3, -7.7, -7.3], "ωB97M-V_limited_at_300_°C_by": "a saddle", "ωB97M-V_tunnelling_factor_at_the_highest_saddle": [1.7, 1.4, 1.3, 1.2]}, "run_times": ["search over shapes, conformers and spins, with the learned potential OrbMol-v2, 4 runs (2 to 14 atoms): 10 to 64 s each on 4 vCPUs (AMD EPYC).", "ωB97X-D3(BJ) relaxations and vibrations, and single points in four functionals, in PySCF, 2 runs (6 to 14 atoms): 326 to 1,508 s each on 8 vCPUs (AMD EPYC).", "ωB97X-D3(BJ) relaxations and vibrations, and single points in four functionals, in PySCF, 2 runs (2 to 10 atoms): 8 to 95 s each on 4 vCPUs (AMD EPYC).", "search for a reaction's path, with the learned potential OrbMol-v2, 2 runs (16 atoms): 471 to 507 s each on 16 vCPUs (AMD EPYC).", "ωB97X-D3(BJ) saddle search and vibrations, and single points in four functionals, in PySCF (16 atoms): 1,167 s on 16 vCPUs (AMD EPYC).", "ωB97X-D3(BJ) relaxation of a complex, its vibrations, and single points in four functionals, in PySCF (16 atoms): 794 s on 16 vCPUs (AMD EPYC).", "CCSD(T) in a triple-zeta basis, and MP2 in that and a quadruple-zeta one, in PySCF, 2 runs (14 to 16 atoms): 2,816 to 5,934 s each on 32 vCPUs (AMD EPYC).", "CCSD(T) in a triple-zeta basis, and MP2 in that and a quadruple-zeta one, in PySCF (6 atoms): 504 s on 8 vCPUs (AMD EPYC).", "CCSD(T) in a triple-zeta basis, and MP2 in that and a quadruple-zeta one, in PySCF, 2 runs (2 to 10 atoms): 4 to 91 s each on 4 vCPUs (AMD EPYC)."]}